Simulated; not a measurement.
{"series": "Diffusion of the host's own atoms along the (10-12)[1-210] symmetric tilt boundary of metals", "what_changes": "the host", "about": "These values are gathered from the members' own records, and the series may have further members that aren't given here. A pair of members is compared in the methods that have both. The methods disagree on it if two put it in opposite orders, each by more than any stated margin, and it's otherwise too close to tell if one is within that margin. Signs are counted likewise. A percentage is null where the mean size is within the margin. Agreement between methods doesn't show that they're right.", "quantities": [{"quantity": "activation energy in the easiest direction, in eV", "methods_and_checks": [{"for": ["Ti (hcp)", "Ru (hcp)"], "about": "r²SCAN forms and saddles in the DFT code, from a learned potential's search, with the other methods as single points on those structures, scaled to their own lattices. They're at 0 K, with one defect in a small periodic cell. Each activation energy counts from the lowest state in its own cell, so a boundary that binds the mover can have a higher one than the crystal and still carry more. H, B, C, N and O were made to travel only as interstitials. This sort missed its lab check, of activation energies in metals. Differences between guests in one metal were off by 0.41 eV, or 148% of their measured size. Differences between metals' self-diffusion were off by 0.50 eV, or 54% of their measured size. Most guests' measurements are of the triple product, which includes segregation, and were compared with the route's top over the guest in the perfect crystal. The median of three of our higher-energy boundaries stood for a polycrystal. Each was taken in its easiest direction, though a real polycrystal needs the harder ones too."}, {"for": ["Co (hcp)"], "about": "Each activation energy counts from the lowest state in its own cell, so a boundary that binds the mover can have a higher one than the crystal and still carry more. H, B, C, N and O were made to travel only as interstitials. This sort missed its lab check, of activation energies in metals. Differences between guests in one metal were off by 0.41 eV, or 148% of their measured size. Differences between metals' self-diffusion were off by 0.50 eV, or 54% of their measured size. Most guests' measurements are of the triple product, which includes segregation, and were compared with the route's top over the guest in the perfect crystal. The median of three of our higher-energy boundaries stood for a polycrystal. Each was taken in its easiest direction, though a real polycrystal needs the harder ones too."}], "members": [{"member": "Ti (hcp)", "note": "For the Ti vacancy, at the boundary: in r²SCAN, the cell without the defect is magnetic, which may be an artefact. For the Ti interstitial, at the boundary: in r²SCAN, the cell without the defect is magnetic, which may be an artefact.", "r²SCAN": 1.85, "PBEsol": 1.71, "RPBE": 1.75}, {"member": "Co (hcp)"}, {"member": "Ru (hcp)", "r²SCAN": 3.65, "PBEsol": 3.85, "RPBE": 3.4}]}, {"quantity": "activation energy in the easiest direction less the perfect crystal's, in eV", "methods_and_checks": [{"for": ["Ti (hcp)", "Ru (hcp)"], "about": "r²SCAN forms and saddles in the DFT code, from a learned potential's search, with the other methods as single points on those structures, scaled to their own lattices. They're at 0 K, with one defect in a small periodic cell. Each activation energy counts from the lowest state in its own cell, so a boundary that binds the mover can have a higher one than the crystal and still carry more. H, B, C, N and O were made to travel only as interstitials. This sort missed its lab check, of activation energies in metals. Differences between guests in one metal were off by 0.41 eV, or 148% of their measured size. Differences between metals' self-diffusion were off by 0.50 eV, or 54% of their measured size. Most guests' measurements are of the triple product, which includes segregation, and were compared with the route's top over the guest in the perfect crystal. The median of three of our higher-energy boundaries stood for a polycrystal. Each was taken in its easiest direction, though a real polycrystal needs the harder ones too."}, {"for": ["Co (hcp)"], "about": "Each activation energy counts from the lowest state in its own cell, so a boundary that binds the mover can have a higher one than the crystal and still carry more. H, B, C, N and O were made to travel only as interstitials. This sort missed its lab check, of activation energies in metals. Differences between guests in one metal were off by 0.41 eV, or 148% of their measured size. Differences between metals' self-diffusion were off by 0.50 eV, or 54% of their measured size. Most guests' measurements are of the triple product, which includes segregation, and were compared with the route's top over the guest in the perfect crystal. The median of three of our higher-energy boundaries stood for a polycrystal. Each was taken in its easiest direction, though a real polycrystal needs the harder ones too."}], "members": [{"member": "Ti (hcp)", "note": "For the Ti vacancy, at the boundary: in r²SCAN, the cell without the defect is magnetic, which may be an artefact. For the Ti interstitial, at the boundary: in r²SCAN, the cell without the defect is magnetic, which may be an artefact.", "r²SCAN": -1.01, "PBEsol": -0.93, "RPBE": -0.93}, {"member": "Co (hcp)"}, {"member": "Ru (hcp)", "r²SCAN": -1.62, "PBEsol": -1.72, "RPBE": -1.5}]}]}